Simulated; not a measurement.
{"formula": "Ge2S3", "space_group": "Pnma", "property": "band gap", "method": {"name": "HSE06, without phonons or spin–orbit coupling, but for the values that name the coupling", "program": "dft"}, "notes": ["HSE06's band edges were sought on its k-mesh, at points where the ground state's bands lie at or near their edges, and where its own levels pointed to a narrower gap. So a place that symmetry doesn't fix is usually taken from those bands, and is only rough.", "Coordinates of k are in the reciprocal axes of the conventional cell."], "structure": {"cell": {"a": 8.741, "b": 3.472, "c": 13.639}, "sites": [["Ge", "4c", 0.0546, 0.25, 0.1631], ["Ge", "4c", 0.1523, 0.25, 0.5518], ["S", "4c", 0.025, 0.25, 0.3962], ["S", "4c", 0.1759, 0.25, -0.0011], ["S", "4c", 0.2664, 0.25, 0.709]], "relaxed_in": "r²SCAN+rVV10", "starting_structure": "a guess, made by putting other elements into another crystal's structure, and relaxing or resizing it with learned potentials"}, "values": {"band_gap_eV": 0.99, "gap_type": "indirect", "valence_top_at": "near k = (0.17, 0, 0)", "conduction_bottom_at": "zone-boundary point k = (0.5, 0, 0.5)", "least_direct_gap_eV": 1.11, "least_direct_gap_at": "near k = (0.25, 0, 0)", "band_gap_with_spin_orbit_eV": 0.99}, "ground_state": {"method": "r²SCAN+rVV10", "program": "dft", "energy_above_hull_meV_per_atom": 83, "band_gap_eV": 0.53, "magnetic_order": "none"}, "notes_on_the_results": {"notes": ["Spin–orbit coupling doesn't change the gap in r²SCAN on this structure, and so is taken not to change HSE06's."], "on_the_method": {"known_error": "In our tests on 27 semiconductors to which it gave under 1 eV, HSE06 missed the measured gap by 0.2 eV on average."}}, "run_times": {"this_property": ["HSE06 single point with band energies (20 atoms, 32 k-points, bands at 7 k-points): 29 s on 32 vCPUs (AMD EPYC).", "r²SCAN single point, 2 runs (20 atoms): 10 s (20 k-points) and 21 s (96 k-points) on 4 vCPUs.", "r²SCAN single point with band energies, 2 runs (20 atoms, 60 k-points): 8 s (bands at 26 k-points) and 14 s (bands at 85 k-points) on 16 vCPUs (AMD EPYC).", "r²SCAN single point with band energies (20 atoms, 60 k-points, bands at 7 k-points): 15 s on 4 vCPUs (AMD EPYC).", "r²SCAN+SOC single point with band energies (20 atoms, 32 k-points, with a search for the band edges over many further k-points): 21 s on 16 vCPUs (AMD EPYC).", "Together these used 30 vCPU-minutes.", "Of these, the runs added for a study of the band edges with spin–orbit coupling (methods run: r²SCAN, r²SCAN+SOC) used 15 vCPU-minutes.", "A calculation may also rest on runs that weren't added for it."]}}